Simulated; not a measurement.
{"formula": "Sr2SnI6", "space_group": "C2/m", "property": "band gap", "method": {"name": "HSE06, without phonons or spin–orbit coupling, but for the values that name the coupling", "program": "dft", "known_error": "In our tests on 31 oxides and halides of Zn, Cd, Ga, In, Ge, Sn or Sb, HSE06's gap was nearly always narrower than the measured one, by 0.55 eV on average."}, "notes": ["HSE06's band edges were sought on its k-mesh, at points where the ground state's bands lie at or near their edges, and where its own levels pointed to a narrower gap. So a place that symmetry doesn't fix is usually taken from those bands, and is only rough.", "The change that spin–orbit coupling makes to the gap is from HSE06 made self-consistent with it.", "Coordinates of k are in the reciprocal axes of the conventional cell."], "values": {"band_gap_eV": 3.01, "gap_type": "indirect", "valence_top_at": "near k = (1, 0.21, −0.5)", "conduction_bottom_at": "zone-boundary point k = (1, 0, −0.5)", "least_direct_gap_eV": 3.18, "least_direct_gap_at": "zone-boundary point k = (1, 0, −0.5)", "band_gap_with_spin_orbit_eV": 2.88, "least_direct_gap_with_spin_orbit_eV": 3.02}, "structure": {"cell": {"a": 19.374, "b": 4.664, "c": 8.842, "beta": 98.1}, "sites": [["Sr", "4i", 0.334, 0, 0.6726], ["Sn", "2a", 0, 0, 0], ["I", "4i", 0.166, 0, 0.0682], ["I", "4i", 0.1635, 0, 0.5857], ["I", "4i", 0.4958, 0, 0.2477]], "relaxed_in": "r²SCAN+rVV10", "starting_structure": "a guess, made by putting other elements into another crystal's structure, and relaxing or resizing it with learned potentials"}, "ground_state": {"method": "r²SCAN+rVV10", "program": "dft", "energy_above_hull_meV_per_atom": 12, "band_gap_eV": 2.6, "band_gap_with_spin_orbit_eV": 2.49, "magnetic_order": "none"}, "notes_on_the_results": {"notes": ["At their nearest, the two edges' k-points lie 0.28 Å⁻¹ apart."]}, "run_times": {"this_property": ["HSE06 single point with band energies, 2 runs (9 atoms): 10 s (10 k-points, bands at 1 k-point) and 20 s (25 k-points, bands at 6 k-points) on 16 vCPUs (Intel Xeon).", "HSE06+SOC single point with band energies (9 atoms, 10 k-points, bands at 1 k-point): 78 s on 16 vCPUs (Intel Xeon).", "Together these used 29 vCPU-minutes."]}}